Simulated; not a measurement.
{"formula": "Ca5MoN5", "space_group": "Pbcm", "property": "surface energy and work function", "of": {"face": "(0 1 0)", "termination": "half a plane of Ca, with Ca at 0.22 Å beneath it as cut"}, "method": {"name": "r²SCAN on a slab", "program": "dft"}, "notes": ["The cut leaves half of one plane on each side, and a face that ends in a whole plane can have very different values.", "The cut breaks 19.4 Ca–N (2.43 to 2.61 Å) bonds per nm², for the two new faces together.", "The slab is bare and stoichiometric. A learned potential (PET-OMat) chose its cut and starting positions, from which r²SCAN relaxed it.", "The remaining notes are on the crystal's structure and ground state.", "r²SCAN can give a metal moments that are too large, or that the real one lacks, and can choose the wrong order."], "caution": "Some of these results are doubtful; see the notes after them.", "values": {"surface_energy_J_per_m2": null, "work_function_eV": null}, "structure": {"cell": {"a": 6.061, "b": 17.007, "c": 6.802}, "sites": [["Ca", "4c", 0.0259, 0.25, 0], ["Ca", "4d", 0.1909, 0.0856, 0.25], ["Ca", "4d", 0.4756, 0.7371, 0.25], ["Ca", "8e", 0.2739, 0.5754, 0.0063], ["Mo", "4d", 0.2888, 0.408, 0.25], ["N", "4d", -0.0267, 0.9651, 0.25], ["N", "4d", 0.1394, 0.6664, 0.25], ["N", "4d", 0.4999, 0.4873, 0.25], ["N", "8e", 0.3496, 0.1547, 0.5261]], "relaxed_in": "r²SCAN", "starting_structure": "a guess, made by putting other elements into another crystal's structure, and relaxing or resizing it with learned potentials", "slab": {"atoms": 88, "thickness_A": 17.0, "surface_cell": {"a": 6.8, "b": 12.12, "gamma": 90.0}}}, "ground_state": {"method": "r²SCAN", "program": "dft", "energy_above_hull_meV_per_atom": 9, "magnetic_order": "ferromagnetic", "kind_of_order_is_decided_in_this_method": false}, "notes_on_the_results": {"notes": ["The slab, or the cell that it's set against, may not have kept the crystal's state of spins and orbitals. More than 3.5 Å below the face, neighbouring atoms move 0.6 Å against each other as the slab relaxes, so it may no longer be a piece of this crystal. So its figures are unreliable, and none is given as a value.", "The remaining notes are on the crystal's structure and ground state.", "The magnetic order is undecided, since a rougher run with opposed spins, which are slight within the atomic spheres, ended near or below parallel spins and wasn't followed up.", "The ground state's bands, in r²SCAN, touch or overlap only slightly, and that functional can close a real gap."], "on_the_method": {"known_error": "None applies, since it gives no value."}}, "run_times": {"this_property": ["The learned potential PET-OMat, first guess at the structure, which DFT may not use (44 atoms): 11 s on 4 vCPUs (AMD EPYC).", "The learned potential PET-OMat, screening and relaxations of candidate slabs, 4 runs: from 2.9 min (at most 96 atoms, 1 face) to 14 min (at most 173 atoms, 6 faces) on 16 vCPUs (AMD EPYC), summing to 29 min.", "r²SCAN relaxation in a fixed cell, 6 runs (spin-polarised, cell with vacuum): from 2.5 min (44 atoms, 36 k-points, 6 steps) to 11 min (88 atoms, 18 k-points, 10 steps) on 16 vCPUs, summing to 48 min.", "r²SCAN single point, 10 runs: from 2.1 min (88 atoms, 160 k-points) to 10 min (88 atoms, 27 k-points, spin-polarised, cell with vacuum) on 16 vCPUs, summing to 52 min.", "r²SCAN single point with band energies, 3 runs (spin-polarised, cell with vacuum): from 1.8 min (44 atoms, 72 k-points, bands at 16 k-points) to 12 min (88 atoms, 27 k-points, bands at 11 k-points) on 16 vCPUs, summing to 20 min.", "Together these used 40 vCPU-hours.", "These runs were for 5 cuts of its faces together."]}}